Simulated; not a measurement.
{"formula": "Zr3Mn2Cu", "space_group": "P4/mmm", "property": "magnetic ordering temperature, exchange couplings and magnons", "method": {"name": "r²SCAN linear response, with a classical Monte Carlo", "program": "The DFT code and UppASD 6.0.2"}, "notes": ["The spins are turned slightly, with all the electrons free to relax, and the energy is mapped on E = −Σ J e·e over pairs of unit vectors, so a positive J favours parallel spins.", "The Curie–Weiss temperature is much rougher than an ordering temperature, and can have the wrong sign where couplings compete.", "A coupling's neighbours are the number of such pairs that an atom of its first site has, on average.", "An element's sites are numbered as they come in the structure.", "The remaining notes are on the crystal's structure and ground state.", "r²SCAN can give a metal moments that are too large, or that the real one lacks, and can choose the wrong order.", "r²SCAN's large moments on Mn made several metals' volumes over 5% too large in our tests."], "values": {"curie_temperature_K": 1030, "mean_field_temperature_K": 1290, "curie_weiss_temperature_K": 1290, "model_keeps_the_order": true, "magnon_bandwidth_meV": 400, "spin_wave_stiffness_meV_Å2": 1080, "exchange_stiffness_pJ_per_m": 18, "mean_spins_with_what_they_induce_μB": {"Mn": 2.35}, "chief_couplings": [{"pair": "Mn–Mn", "distance_Å": 3.18, "neighbours": 4, "J_meV": 45.9}, {"pair": "Mn–Mn", "distance_Å": 3.86, "neighbours": 1, "J_meV": 35.2}, {"pair": "Mn–Mn", "distance_Å": 4.49, "neighbours": 4, "J_meV": 7.6}, {"pair": "Mn–Mn", "distance_Å": 5.0, "neighbours": 4, "J_meV": 1.5}, {"pair": "Mn–Mn", "distance_Å": 5.92, "neighbours": 4, "J_meV": -5.2}, {"pair": "Mn–Mn", "distance_Å": 6.35, "neighbours": 4, "J_meV": 13.0}, {"pair": "Mn–Mn", "distance_Å": 7.43, "neighbours": 4, "J_meV": 2.6}, {"pair": "Mn–Mn", "distance_Å": 7.83, "neighbours": 4, "J_meV": 2.2}]}, "structure": {"cell": {"a": 3.176, "c": 11.011}, "sites": [["Zr", "1a", 0, 0, 0], ["Zr", "2g", 0, 0, 0.3434], ["Mn", "2h", 0.5, 0.5, 0.1751], ["Cu", "1d", 0.5, 0.5, 0.5]], "relaxed_in": "r²SCAN", "starting_structure": "a guess, made by putting other elements into a known structure and scaling its cell"}, "ground_state": {"method": "r²SCAN", "program": "dft", "energy_above_hull_meV_per_atom": 90, "magnetic_order": "ferrimagnetic"}, "notes_on_the_results": {"notes": ["In this calculation it is a metal. The moments on Zr1 (0.84 μB) and Zr2 (0.66 μB) count as induced, and not as spins. Induced moments are by Hirshfeld's partitioning.", "All of one atom's couplings add up to: Mn +333 meV. The model fades them out between 12 and 24 Å, and each sum is of the faded ones, though the chief couplings are given whole.", "In the model this order is stable against every small turn, so no spiral, canting or other order lies lower.", "The magnons are from linear spin-wave theory without anisotropy. Their stiffness is the geometric mean of three principal values that run from 910 to 1200 meV Å². The higher magnons would be broadened by the electrons' spin flips.", "The response is on a k-mesh of 972 points, with a smearing of 0.1 eV.", "A metal's distant couplings converge slowly. In our test on 142 metals of up to 16 atoms, by the force theorem, a k-mesh 1.5 times as fine, with the couplings faded out by 36 Å, changed the mean-field temperature by a median 1%. It changed those stiffnesses and magnon speeds that we would give as values by a median 3%, and one in ten by over 14%, and it reversed the order's stability against small turns in 9 of the metals."]}, "run_times": {"this_property": ["r²SCAN single point (6 atoms, 144 k-points, spin-polarised, light settings): 7 s on 4 vCPUs (AMD EPYC).", "r²SCAN single point with exchange couplings (6 atoms, 972 k-points, spin-polarised): 20 min on 4 vCPUs (Intel Xeon).", "UppASD, classical Heisenberg Monte Carlo temperature scan with the model's ground state and spin waves (2 spins and 1,048 couplings per cell, supercells of some thousands of spins): 7.4 min on 2 vCPUs (AMD EPYC).", "Together these used 97 vCPU-minutes."]}}